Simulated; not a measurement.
{"formula": "AgGaCr4Se8", "space_group": "F-43m", "property": "effective masses", "method": {"name": "r²SCAN without spin–orbit coupling or phonons, as the bare bands' conductivity masses, averaged over each edge's carriers at 300 K", "program": "The DFT code and BoltzTraP2 26.3.1", "known_error": "We have no test on magnets, whose masses depend strongly on the functional."}, "notes": ["The distance to the next band is the least at one k-point, among the states within 0.1 eV of the edge.", "A density-of-states mass is that of one band with both spins which would hold as many carriers.", "Spin–orbit coupling splits a degenerate valence top, and in our tests on nine cubic crystals made the holes' density-of-states mass 1.8 times lighter.", "The moments are held in their order, which a real crystal may have lost at 300 K. Another order, even of nearly the same energy, can halve or double a heavy mass.", "The remaining notes are on the crystal's structure and ground state.", "r²SCAN can choose the wrong magnetic order, or give one to a crystal that really has none."], "caution": "Some of these results are doubtful; see the notes after them.", "structure": {"cell": {"a": 10.648}, "sites": [["Ag", "4a", 0, 0, 0], ["Ga", "4c", 0.25, 0.25, 0.25], ["Cr", "16e", 0.6287, 0.6287, 0.6287], ["Se", "16e", 0.3838, 0.3838, 0.3838], ["Se", "16e", 0.8616, 0.8616, 0.8616]], "relaxed_in": "r²SCAN", "starting_structure": "a guess, made by putting other elements into another crystal's structure, and relaxing or resizing it with learned potentials"}, "values": {"electron_mass_mₑ": 0.13, "electron_density_of_states_mass_mₑ": 0.061, "effective_density_of_conduction_states_at_300_K_per_cm3": 3.8e+17, "conduction_bottom_at": "Γ", "distance_to_the_next_conduction_band_of_its_spin_eV": 1.45, "distance_to_the_conduction_bottom_of_the_other_spin_eV": 0.7, "hole_mass_mₑ": 2.0, "hole_density_of_states_mass_mₑ": 4.1, "effective_density_of_valence_states_at_300_K_per_cm3": 2.1e+20, "valence_top_at": "Γ", "distance_to_the_next_valence_band_of_its_spin_eV": 0.0, "distance_to_the_valence_top_of_the_other_spin_eV": 0.01}, "ground_state": {"method": "r²SCAN", "program": "dft", "energy_above_hull_meV_per_atom": 0, "magnetic_order": "ferromagnetic"}, "notes_on_the_results": {"notes": ["Three bands of one spin meet at the valence top.", "HSE06 puts a band edge in another valley, so the masses may differ from these.", "The gap of these bands, 0.12 eV, is well under HSE06's, 0.48, but HSE06 can overstate the gaps of such compounds, so either may be the nearer.", "The real crystal may be a metal, without these band edges.", "The remaining notes are on the crystal's structure and ground state.", "The gap depends on the magnetic order: on the k-points of the final runs in r²SCAN, an order with opposed spins at +1.1 meV per Cr has a gap about 0.6 eV wider than the given order's.", "Calculated moments can open a gap as narrow as this crystal's in one that is really a metal, as r²SCAN's do in TaSe₂, though a real gap may also be wider."]}, "run_times": {"this_property": ["r²SCAN single point with band energies, 6 runs (14 atoms, 128 k-points, spin-polarised): from 15 s (bands at 16 k-points) to 2.1 min (bands at 320 k-points) on 16 vCPUs (AMD EPYC), summing to 5.9 min.", "BoltzTraP2, band interpolation and Boltzmann transport (14 atoms, 8 bands, 275 irreducible k-points): 11 s on 4 vCPUs (Intel Xeon).", "Together these used 95 vCPU-minutes."]}}